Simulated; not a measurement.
{"formula": "Fr2K(CO3)2", "space_group": "C2/m", "property": "band gap", "method": {"name": "HSE06, without phonons or spin–orbit coupling", "program": "dft", "known_error": "We have no test on such magnets, and in our tests on 44 magnetic insulators of 3d metals HSE06 missed the measured gap by 0.7 eV on average."}, "notes": ["The least direct gap is taken within one spin.", "HSE06 with spin–orbit coupling isn't set up here for magnets.", "Spin–orbit coupling, which is left out, may change this gap.", "Coordinates of k are in the reciprocal axes of the conventional cell.", "The remaining notes are on the crystal's structure and ground state.", "Nearly all the compounds of Fr from which the hull is built are copies of like elements' compounds, so a missing competing phase is likelier than usual.", "Without a U, r²SCAN can turn an insulating oxide or halide with moments into a metal.", "r²SCAN can give a metal moments that are too large, or that the real one lacks, and can choose the wrong order."], "caution": "The crystal's structure or ground state is in some doubt; see the notes after the results.", "values": {"band_gap_eV": 0.07, "gap_type": "indirect", "valence_top_at": "zone-boundary point k = (0, 0, 0.5)", "conduction_bottom_at": "zone-boundary point k = (1, 0, 0)", "least_direct_gap_eV": 0.12, "least_direct_gap_at": "zone-boundary point k = (0, 0, 0.5)", "band_gap_with_spin_orbit_eV": null, "sizes_of_the_largest_moments_within_atomic_spheres_μB": {"O": 0.11}}, "structure": {"cell": {"a": 10.762, "b": 6.195, "c": 7.171, "beta": 120.01}, "sites": [["Fr", "4i", 0.2223, 0, 0.6696], ["K", "2a", 0, 0, 0], ["C", "4i", 0.412, 0, 0.2324], ["O", "4i", 0.2909, 0, 0.2261], ["O", "8j", 0.0283, 0.3209, 0.7671]], "relaxed_in": "r²SCAN", "starting_structure": "a guess, made by putting other elements into another crystal's structure, with its cell estimated from like compounds, by learned potentials and a fit to DFT's volumes"}, "ground_state": {"method": "r²SCAN", "program": "dft", "energy_above_hull_meV_per_atom": 11, "band_gap_eV": 0.0, "band_gap_with_spin_orbit_eV": 0.0, "magnetic_order": "ferromagnetic", "kind_of_order_is_decided_in_this_method": false}, "notes_on_the_results": {"notes": ["Both edges belong to the minority spin.", "The remaining notes are on the crystal's structure and ground state.", "The crystal's structure is within 0.1 Å of space group R-3m.", "The magnetic order is undecided, since a rougher run with opposed spins, which are slight within the atomic spheres, ended near or below parallel spins and wasn't followed up.", "The ground state's Fermi level lies less than 0.1 eV above a gap of about 0.6 eV, with 1 electron between them for every 11 atoms, and about 0.1 eV below a gap of about 4.5 eV, with 1 hole between them for every 11 atoms."]}, "run_times": {"this_property": ["HSE06 single point with band energies, 2 runs (11 atoms, 100 k-points, spin-polarised): 50 s (bands at 5 k-points) and 52 s (bands at 9 k-points) on 32 vCPUs (Intel Xeon)."]}}